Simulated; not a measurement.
{"material": "P6/mmm MgB₂(10-10) on C2/c Y₂SiO₅(20-1)", "family": "metals on semiconductors and insulators", "design": {"substrate": "Y2SiO5", "film": "MgB2", "fit": 1}, "method": "One abrupt interface between two stoichiometric slabs in vacuum, at 0 K, with the film strained to the substrate. Indices are on the axes of each space group's standard setting. Each crystal was relaxed beforehand in r²SCAN+rVV10 in VASP. The learned potential PET-MAD ranked its faces and endings, and with D3 chose the arrangement, and but for magnetic metals and some other magnets set the film's thinning and inner displacements and each slab's far face, which DFT holds as they are. r²SCAN+rVV10 in our DFT code (PAW, 480 eV, dipole correction) relaxed up to 6 Å on each side of the interface, and the same atoms of each slab alone, for up to three pairs of endings. The values are those of the pair with the highest work of separation less the cost of its two cuts, which is the potential's less what the bare slabs gain in DFT. Band edges are those of the unstrained bulk crystals in HSE06, plus any spin–orbit shift from r²SCAN in VASP, lined up by the atoms' potentials in each slab's middle, and followed to the interface along any field there.", "check_against_measurements": {"summary": "The barriers were compared with published measurements on 249 pairs, whatever face was measured and with a pair's two barriers related by its measured gap, and were 0.45 eV off for electrons and 0.53 for holes (root mean square), with the largest misses on wide gaps. Their differences between two substrates under one metal beat predicting none, though for electrons only narrowly without the gaps of over 5 eV, but those between two metals on one substrate didn't: they were 0.44 eV off against 0.38, though 70% of those measured at 0.2 eV or more had the right sign. The works were compared with those of 62 pairs, mostly from liquid drops on ceramics or glass and then raised by 28% (the median by which the solid metals' calculated surface energies exceed their liquids' measured surface tensions), and were 0.76 J/m² too high on average, most of all on nitrides, SiC and diamond, and their differences were worse than predicting none (1.04 against 0.54 J/m²). The dipole is unchecked. Where two metals' barriers were calculated to differ by 0.65 eV or more, the measured difference was typically a third of that, so a ranking of metals is the calculation's, and may not hold in real contacts. The 25 electron barriers that were calculated at 0.6 eV or less, with 1.5 eV or more for holes, were 0.5 eV too low on average. About a fifth of the library was added after this comparison: most of its magnets, ordered alloys and semimetals, every crystal of over 24 atoms, and those with Pr, Nd or a noble gas. Eleven electron barriers with those metals, seven of them Cr's, were then 0.77 eV off, or 0.43 without Cr on BN, which was 2.2 eV too low. Three more were stopped unfinished.", "properties": {"electron barrier": {"bar": "missed, with an error in a change of substrate of 0.63 eV, against a bar of 0.40 and 1.31 for predicting no change", "least_change_taken_as_resolved": "0.65 eV"}, "hole barrier": {"bar": "missed, with an error in a change of substrate of 0.80 eV, against a bar of 0.40 and 1.71 for predicting no change", "least_change_taken_as_resolved": "0.8 eV"}}, "failed": {"a barrier's change between two metals on one substrate": "an error of 0.44 eV, against a bar of 0.40 and 0.38 for predicting no change", "work of separation": "an error in a change of 1.04 J/m², against a bar of 0.45 and 0.54 for predicting no change"}}, "known_limit": "Against measurements of liquid metals on crystals with a gap, this method's works of separation did worse than predicting no change. They are those of ideal, clean faces, and can be many times the measured ones, above all on diamond, SiC and nitrides. Our DFT code often warns that a k-mesh, which is shifted off Γ, lacks the crystal's symmetry. For 107 bulk crystals with that warning, the HSE06 gaps were within 0.1 eV of VASP's. Its effect on the slabs is untested.", "warnings": ["Only those faces of Y₂SiO₅ that have small cells were tried, so it may have one of lower energy.", "Nothing tests how far the two crystals would react in time, or whether this interface could be grown. Other faces, endings or oxygen contents can give very different values."], "caution": "Some of these results are doubtful; see the notes after them.", "substrate": {"formula": "Y2SiO5", "space_group": "C2/c", "lattice_lengths_A": [14.412, 6.704, 10.377], "face": "(20-1)", "cells_in_the_ending": 1, "outer_planes_before_relaxing": "O, YO at 1.0 Å, YSiO₂ at 1.5 Å, O at 1.6 Å", "on_the_relaxed_bare_face": "each element's outermost atom lies at a depth of 0.0 Å for O, 0.9 Å for Y and 1.1 Å for Si", "hse06_gap_eV": 6.56, "r2scan_rvv10_gap_without_spin_orbit_coupling_eV": 5.42, "spin_orbit_coupling_included": true, "bare_ionisation_energy_eV": 7.45, "bare_electron_affinity_eV": 0.89}, "film": {"formula": "MgB2", "space_group": "P6/mmm", "lattice_lengths_A": [3.068, 3.068, 3.491], "face": "(10-10)", "cells_in_the_ending": 1, "outer_planes_before_relaxing": "B, B at 0.9 Å, Mg at 1.8 Å, B at 2.7 Å", "on_the_relaxed_bare_face": "each element's outermost atom lies at a depth of 0.0 Å for B and 1.5 Å for Mg", "note": "The lattice lengths are the unstrained crystal's, and the bare levels the strained film's.", "bare_work_function_eV": 4.43}, "fit": "6 cells of MgB₂(10-10) on 1 of Y₂SiO₅(20-1), with [0001] along [010], in 59.9 Å² and 186 atoms; the film is strained by −2.9% and −4.0% in the plane and +0.3% along its normal", "values": {"electron_barrier_eV": 1.79, "hole_barrier_eV": 4.77, "work_of_separation_J_per_m2": 1.78, "shortest_distance_across_A": 1.46, "interface_dipole_eV": 1.75}, "standard_errors": {}, "definitions": {"electron_barrier_eV": "The substrate's conduction edge less the Fermi level.", "hole_barrier_eV": "The Fermi level less the substrate's valence edge.", "work_of_separation_J_per_m2": "The energy to part the interface into two relaxed slabs, with the film still strained.", "shortest_distance_across_A": "The shortest distance between an atom of the substrate and one of the film.", "interface_dipole_eV": "How far joining raises the film's levels against the substrate's, from where a common vacuum level puts them."}, "search": ["the learned potential PET-MAD, with D3's dispersion, relaxed 32 placings of 2 pairs of endings, and has a work of separation of 2.31 J/m² for this one", "Y₂SiO₅ ends, before relaxing and in one cell of its face, in O, YO at 1.0 Å, YSiO₂ at 1.5 Å, O at 1.6 Å", "MgB₂ ends, before relaxing and in one cell of its face, in B, B at 0.9 Å, Mg at 1.8 Å, B at 2.7 Å"], "other_endings": ["in the same DFT with MgB₂ ending in Mg, B at 0.9 Å, B at 1.8 Å, Mg at 2.7 Å, which ranks 0.97 J/m² behind: electron barrier 1.52 eV, hole barrier 5.04 eV, dipole +1.20 eV and work of separation 0.81 J/m², with a bare work function of 3.61 eV for MgB₂ and Mg–O nearest across (its joined cell's furthest atom, of O, moved 0.38 Å)"], "bonding": "shortest distance across 1.46 Å (B–O, the film's atom first); contacts within 1.17 times their covalent radii and 0.7 Å of both atoms' shortest: B–O 6.7 per nm² at 1.46–1.58 Å, B–Y 11.7 per nm² at 2.73–3.07 Å", "structure": {"cell_A": [[6.704, 0.0, 0.0], [-3.352, 8.938, 0.0], [0.0, 0.0, 48.0]], "symbols": "O O Y O Si Y O O O O Y Si O Y O O O O Y O Si Y O O O O Y Si O Y O O O O Y O Si Y O O O O Y Si O Y O O O O Y O Si Y O O O O Y Si O Y O O O O Y O Si Y O O O O Y Si O Y O O O O Y O Si Y O O O O Y Si O Y O O Mg B B Mg B B Mg B B Mg B B Mg B B Mg B B Mg B B Mg B B Mg B B Mg B B Mg B B Mg B B Mg B B Mg B B Mg B B Mg B B Mg B B Mg B B Mg B B Mg B B Mg B B Mg B B Mg B B Mg B B Mg B B Mg B B Mg B B Mg B B Mg B B Mg B B", "substrate_atoms": 96, "positions_from_the_learned_potential_A": [[3.13, 0.92, 7.14], [0.35, 5.81, 7.69], [-1.75, 5.24, 8.07], [-1.77, 7.51, 8.09], [2.76, 1.95, 8.29], [0.36, 7.99, 8.26], [2.53, 8.72, 8.51], [3.58, 3.39, 8.17], [3.18, 6.13, 9.11], [3.43, 1.19, 9.62], [5.62, 1.94, 9.15], [3.66, 7.71, 9.08], [1.22, 2.35, 8.76], [1.45, 4.76, 9.24], [-0.76, 4.15, 9.62], [0.81, 6.86, 10.24], [-2.51, 8.21, 10.53], [-0.61, 1.83, 11.19], [1.71, 1.26, 11.33], [1.45, 3.86, 11.51], [0.59, 7.22, 11.79], [-0.81, 4.04, 11.86], [3.84, 4.97, 11.96], [-0.07, 8.68, 12.07], [3.36, 2.42, 12.42], [-0.44, 6.15, 12.45], [-2.5, 7.12, 12.53], [2.74, 3.92, 12.55], [1.94, 7.29, 12.74], [5.06, 0.92, 12.94], [0.65, 0.38, 13.14], [-0.98, 2.97, 13.81], [2.37, 4.36, 14.06], [4.0, 6.96, 14.72], [1.71, 6.41, 14.93], [5.29, 0.04, 15.12], [-0.61, 3.41, 15.32], [0.85, 0.22, 15.33], [2.91, 1.18, 15.42], [0.01, 4.91, 15.45], [-0.01, 7.56, 15.96], [0.44, 2.36, 15.99], [2.5, 3.32, 16.07], [3.96, 0.13, 16.09], [4.77, 3.5, 16.28], [-1.71, 6.06, 16.48], [2.7, 5.52, 16.68], [-2.37, 8.11, 17.35], [4.33, 0.57, 17.6], [2.7, 3.16, 18.26], [4.99, 2.62, 18.47], [-1.94, 5.18, 18.66], [-2.74, 8.55, 18.86], [2.5, 5.36, 18.87], [0.44, 6.33, 18.96], [-0.01, 1.12, 18.99], [0.01, 3.77, 19.49], [2.91, 7.5, 19.52], [0.85, 8.47, 19.61], [-0.61, 5.27, 19.63], [-1.41, 8.64, 19.82], [1.71, 2.27, 20.02], [4.0, 1.73, 20.22], [2.37, 4.32, 20.89], [-0.98, 5.71, 21.14], [0.65, 8.31, 21.8], [-1.64, 7.76, 22.01], [1.94, 1.39, 22.2], [2.75, 4.72, 22.4], [4.21, 1.56, 22.4], [-0.44, 2.55, 22.56], [3.39, 6.22, 22.55], [6.65, 0.01, 23.04], [3.79, 3.69, 23.1], [-0.86, 4.7, 23.15], [0.63, 1.49, 23.18], [1.42, 4.78, 23.36], [1.65, 7.39, 23.44], [-0.53, 6.82, 23.77], [4.04, 0.44, 24.46], [1.07, 1.91, 24.68], [-0.6, 4.58, 25.4], [1.61, 3.93, 25.54], [1.72, 6.45, 25.58], [4.02, 1.1, 25.92], [-0.51, 6.71, 26.04], [-2.5, 7.57, 25.62], [3.22, 2.51, 26.18], [3.51, 5.5, 27.13], [-0.11, 8.87, 26.9], [0.83, 0.82, 26.7], [3.0, 6.91, 26.45], [5.48, 1.53, 26.36], [5.14, 3.62, 27.18], [0.68, 2.93, 27.29], [2.63, 8.16, 27.39], [-1.68, 5.51, 40.86], [-0.0, 7.0, 39.91], [-0.0, 5.51, 39.12], [-1.68, 7.0, 38.2], [-0.0, 5.51, 37.33], [-0.0, 4.02, 36.47], [-1.68, 5.51, 35.58], [-0.0, 7.0, 34.69], [-0.0, 5.51, 33.81], [-1.68, 7.01, 32.95], [-0.0, 5.53, 32.03], [-0.02, 4.04, 31.19], [-1.66, 5.53, 30.33], [-0.04, 7.04, 29.08], [-0.07, 5.5, 28.6], [1.67, 5.51, 40.86], [3.35, 7.0, 39.91], [3.35, 5.51, 39.12], [1.67, 7.0, 38.2], [3.35, 5.51, 37.33], [3.35, 4.02, 36.47], [1.67, 5.51, 35.58], [3.35, 7.0, 34.69], [3.35, 5.51, 33.81], [1.67, 7.0, 32.94], [3.35, 5.5, 32.06], [3.37, 4.01, 31.19], [1.63, 5.53, 30.25], [3.34, 6.96, 29.51], [3.38, 5.51, 28.64], [-1.68, 8.49, 40.86], [3.35, 1.04, 39.91], [-0.0, 8.49, 39.12], [1.67, 1.04, 38.2], [-0.0, 8.49, 37.33], [-0.0, 7.0, 36.47], [-1.68, 8.49, 35.58], [3.35, 1.04, 34.69], [-0.0, 8.49, 33.81], [1.67, 1.04, 32.94], [-0.01, 8.49, 32.01], [-0.02, 7.02, 31.16], [-1.68, 8.47, 30.24], [3.34, 1.05, 29.37], [-0.05, 8.61, 28.43], [1.67, 8.49, 40.86], [-0.0, 1.04, 39.91], [3.35, 8.49, 39.12], [5.03, 1.04, 38.2], [3.35, 8.49, 37.33], [3.35, 7.0, 36.47], [1.67, 8.49, 35.58], [-0.0, 1.04, 34.69], [3.35, 8.49, 33.81], [5.03, 1.04, 32.94], [3.35, 8.49, 32.05], [3.35, 6.98, 31.2], [1.63, 8.49, 30.32], [0.05, 1.04, 29.31], [3.2, 8.39, 28.71], [1.67, 2.53, 40.86], [3.35, 4.02, 39.91], [3.35, 2.53, 39.12], [1.67, 4.02, 38.2], [3.35, 2.53, 37.33], [3.35, 1.04, 36.47], [1.67, 2.53, 35.58], [3.35, 4.02, 34.69], [3.35, 2.53, 33.81], [1.67, 4.03, 32.95], [3.37, 2.53, 32.06], [3.35, 1.05, 31.16], [1.66, 2.55, 30.43], [3.37, 4.03, 29.37], [3.31, 2.55, 28.88], [5.03, 2.53, 40.86], [-0.0, 4.02, 39.91], [-0.0, 2.53, 39.12], [5.03, 4.02, 38.2], [-0.0, 2.53, 37.33], [-0.0, 1.04, 36.47], [5.03, 2.53, 35.58], [-0.0, 4.02, 34.69], [-0.0, 2.53, 33.81], [5.03, 4.02, 32.95], [-0.0, 2.53, 32.05], [0.02, 1.03, 31.15], [5.1, 2.51, 30.32], [-0.01, 4.06, 29.42], [0.28, 2.6, 28.62]], "relaxed_positions_A": [[3.13, 0.92, 7.14], [0.35, 5.81, 7.69], [-1.75, 5.24, 8.07], [-1.77, 7.51, 8.09], [2.76, 1.95, 8.29], [0.36, 7.99, 8.26], [2.53, 8.72, 8.51], [3.58, 3.39, 8.17], [3.18, 6.13, 9.11], [3.43, 1.19, 9.62], [5.62, 1.94, 9.15], [3.66, 7.71, 9.08], [1.22, 2.35, 8.76], [1.45, 4.76, 9.24], [-0.76, 4.15, 9.62], [0.81, 6.86, 10.24], [-2.51, 8.21, 10.53], [-0.61, 1.83, 11.19], [1.71, 1.26, 11.33], [1.45, 3.86, 11.51], [0.59, 7.22, 11.79], [-0.81, 4.04, 11.86], [3.84, 4.97, 11.96], [-0.07, 8.68, 12.07], [3.36, 2.42, 12.42], [-0.44, 6.15, 12.45], [-2.5, 7.12, 12.53], [2.74, 3.92, 12.55], [1.94, 7.29, 12.74], [5.06, 0.92, 12.94], [0.65, 0.38, 13.14], [-0.98, 2.97, 13.81], [2.37, 4.36, 14.06], [4.0, 6.96, 14.72], [1.71, 6.41, 14.93], [5.29, 0.04, 15.12], [-0.61, 3.41, 15.32], [0.85, 0.22, 15.33], [2.91, 1.18, 15.42], [0.01, 4.91, 15.45], [-0.01, 7.56, 15.96], [0.44, 2.36, 15.99], [2.5, 3.32, 16.07], [3.96, 0.13, 16.09], [4.77, 3.5, 16.28], [-1.71, 6.06, 16.48], [2.7, 5.52, 16.68], [-2.37, 8.11, 17.35], [4.33, 0.57, 17.6], [2.7, 3.16, 18.26], [4.99, 2.62, 18.47], [-1.94, 5.18, 18.66], [-2.74, 8.55, 18.86], [2.5, 5.36, 18.87], [0.44, 6.33, 18.96], [-0.01, 1.12, 18.99], [0.01, 3.77, 19.49], [2.91, 7.5, 19.52], [0.85, 8.47, 19.61], [-0.61, 5.27, 19.63], [-1.41, 8.64, 19.82], [1.71, 2.27, 20.02], [4.0, 1.73, 20.22], [2.37, 4.32, 20.89], [-0.98, 5.71, 21.14], [0.65, 8.31, 21.8], [-1.64, 7.76, 22.01], [1.94, 1.39, 22.2], [2.75, 4.73, 22.4], [4.22, 1.56, 22.42], [-0.43, 2.57, 22.54], [3.38, 6.23, 22.52], [6.64, 0.03, 23.0], [3.82, 3.7, 23.06], [-0.85, 4.7, 23.19], [0.63, 1.51, 23.18], [1.43, 4.79, 23.38], [1.67, 7.41, 23.46], [-0.54, 6.84, 23.73], [4.04, 0.46, 24.41], [1.03, 1.92, 24.68], [-0.64, 4.63, 25.45], [1.56, 3.95, 25.61], [1.67, 6.46, 25.59], [3.99, 1.15, 25.87], [-0.56, 6.79, 25.98], [-2.59, 7.55, 25.56], [3.24, 2.6, 26.07], [3.44, 5.48, 27.15], [-0.21, 8.96, 26.81], [0.78, 0.82, 26.75], [2.96, 6.89, 26.46], [5.44, 1.54, 26.37], [5.08, 3.62, 27.22], [0.63, 2.92, 27.31], [2.63, 8.16, 27.4], [-1.72, 5.46, 40.99], [-0.04, 6.95, 40.03], [-0.04, 5.46, 39.25], [-1.72, 6.95, 38.32], [-0.04, 5.46, 37.46], [-0.04, 3.97, 36.59], [-1.72, 5.46, 35.7], [-0.04, 6.95, 34.81], [-0.04, 5.46, 33.93], [-1.76, 6.95, 33.06], [-0.05, 5.46, 32.13], [-0.06, 3.98, 31.29], [-1.71, 5.49, 30.38], [-0.1, 7.01, 28.74], [-0.08, 5.46, 28.7], [1.63, 5.46, 40.99], [3.31, 6.95, 40.03], [3.31, 5.46, 39.25], [1.63, 6.95, 38.32], [3.31, 5.46, 37.46], [3.31, 3.97, 36.59], [1.63, 5.46, 35.7], [3.31, 6.95, 34.81], [3.31, 5.46, 33.93], [1.67, 6.95, 33.06], [3.32, 5.45, 32.15], [3.33, 3.96, 31.28], [1.61, 5.49, 30.33], [3.28, 6.93, 29.57], [3.34, 5.49, 28.7], [-1.72, 8.44, 40.99], [3.31, 0.99, 40.03], [-0.04, 8.43, 39.25], [1.63, 0.99, 38.32], [-0.04, 8.44, 37.46], [-0.04, 6.95, 36.59], [-1.72, 8.44, 35.7], [3.31, 0.99, 34.81], [-0.04, 8.43, 33.93], [1.62, 0.99, 33.03], [-0.06, 8.45, 32.09], [-0.06, 6.94, 31.45], [-1.71, 8.4, 30.26], [3.28, 0.99, 29.37], [-0.13, 8.6, 28.35], [1.63, 8.44, 40.99], [-0.04, 0.99, 40.03], [3.31, 8.43, 39.25], [4.99, 0.99, 38.32], [3.31, 8.44, 37.46], [3.31, 6.95, 36.59], [1.63, 8.44, 35.7], [-0.04, 0.99, 34.81], [3.31, 8.43, 33.93], [5.0, 0.99, 33.03], [3.3, 8.44, 32.14], [3.31, 6.94, 31.29], [1.56, 8.43, 30.36], [0.02, 1.01, 29.37], [3.14, 8.37, 28.76], [1.63, 2.48, 40.99], [3.31, 3.97, 40.03], [3.31, 2.48, 39.25], [1.63, 3.97, 38.32], [3.31, 2.48, 37.46], [3.31, 0.99, 36.59], [1.63, 2.48, 35.7], [3.31, 3.97, 34.81], [3.31, 2.48, 33.93], [1.64, 3.97, 33.04], [3.32, 2.47, 32.13], [3.31, 1.0, 31.24], [1.62, 2.5, 30.47], [3.33, 4.0, 29.42], [3.28, 2.5, 28.94], [4.99, 2.48, 40.99], [-0.04, 3.97, 40.03], [-0.04, 2.48, 39.25], [4.99, 3.97, 38.32], [-0.04, 2.48, 37.46], [-0.04, 0.99, 36.59], [4.99, 2.48, 35.7], [-0.04, 3.97, 34.81], [-0.04, 2.48, 33.93], [4.98, 3.96, 33.05], [-0.04, 2.48, 32.14], [-0.02, 0.98, 31.22], [5.07, 2.47, 30.36], [-0.03, 4.02, 29.5], [0.25, 2.59, 28.68]], "largest_force_eV_per_A": 0.075}, "notes_on_the_results": {"warnings": ["The joined cell has rearranged, moving an atom of O in Y₂SiO₅ by 1.4 Å, and another search could end elsewhere."]}, "run_times": ["structure search with the learned potential PET-MAD and D3 (186 atoms): 682 s on 16 vCPUs (AMD EPYC).", "r²SCAN+rVV10 potentials and edges of a bulk crystal in our DFT code (32 atoms): 22 s on 16 vCPUs (Intel Xeon).", "HSE06 band edges of a bulk crystal in our DFT code (32 atoms): 7 s on 60 vCPUs (AMD EPYC).", "r²SCAN+rVV10 relaxation of a slab in our DFT code, 5 runs (90 to 186 atoms): 67 to 676 s each on 16 vCPUs (AMD EPYC, Intel Xeon).", "r²SCAN+rVV10 single point of a slab in our DFT code, 5 runs (90 to 186 atoms): 131 to 279 s each on 16 vCPUs (AMD EPYC, Intel Xeon)."]}